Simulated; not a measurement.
{"material": "Fm-3m YN(100) on P4/nmm CaHI(001)", "family": "junctions of semiconductors and insulators", "design": {"substrate": "CaHI", "film": "YN", "fit": 1}, "method": "One abrupt interface between two stoichiometric slabs in vacuum, at 0 K, with the film strained to the substrate. Indices are on the axes of each space group's standard setting. Each crystal was relaxed beforehand in r²SCAN+rVV10 in VASP. The learned potential PET-MAD ranked its faces and endings, and with D3 chose the arrangement, and but for magnetic metals and some other magnets set the film's thinning and inner displacements and each slab's far face, which DFT holds as they are. r²SCAN+rVV10 in our DFT code (PAW, 480 eV, dipole correction) relaxed up to 6 Å on each side of the interface, and the same atoms of each slab alone, for up to three pairs of endings. The values are those of the pair with the highest work of separation less the cost of its two cuts, which is the potential's less what the bare slabs gain in DFT. Band edges are those of the unstrained bulk crystals in HSE06, plus any spin–orbit shift from r²SCAN in VASP, lined up by the atoms' potentials in each slab's middle, and followed to the interface along any field there.", "check_against_measurements": {"summary": "The valence offsets were compared with published measurements on 103 pairs, whatever face was measured, and the conduction offsets on 40, many of them derived from measured gaps. They were 0.91 and 0.93 eV off (root mean square). Half of the valence offsets were within 0.38 eV, but 19 missed by over 1 eV, and the worst by 3.9 eV. Sorted afterwards, those with a face that is said to be made neutral by a partly filled plane, or with a warning of a field, did no better than predicting no change, and those with a gap of over 6 eV were about 1.2 eV off. The work and the dipole are unchecked. About a fifth of the library was added after this comparison: most of its magnets, ordered alloys and semimetals, every crystal of over 24 atoms, and those with Pr, Nd or a noble gas.", "properties": {"valence offset": {"bar": "missed, with a mean error in a change of 0.92 eV, against a bar of 0.35 and 1.76 for predicting no change", "least_change_taken_as_resolved": "0.95 eV"}, "conduction offset": {"bar": "missed, with a mean error in a change of 0.70 eV, against a bar of 0.35 and 1.42 for predicting no change", "least_change_taken_as_resolved": "0.95 eV"}}}, "known_limit": "Our DFT code often warns that a k-mesh, which is shifted off Γ, lacks the crystal's symmetry. For 107 bulk crystals with that warning, the HSE06 gaps were within 0.1 eV of VASP's. Its effect on the slabs is untested.", "warnings": ["Nothing tests how far the two crystals would react in time, or whether this interface could be grown. Other faces, endings or oxygen contents can give very different values."], "substrate": {"formula": "CaHI", "space_group": "P4/nmm", "lattice_lengths_A": [4.012, 4.012, 8.758], "face": "(001)", "cells_in_the_ending": 1, "outer_planes_before_relaxing": "I, Ca at 1.6 Å, H₂ at 2.8 Å", "on_the_relaxed_bare_face": "each element's outermost atom lies at a depth of 0.0 Å for I, 1.6 Å for Ca and 2.8 Å for H", "hse06_gap_eV": 3.91, "r2scan_rvv10_gap_without_spin_orbit_coupling_eV": 3.6, "spin_orbit_coupling_included": true, "bare_ionisation_energy_eV": 6.63, "bare_electron_affinity_eV": 2.71}, "film": {"formula": "YN", "space_group": "Fm-3m", "lattice_lengths_A": [4.887, 4.887, 4.887], "face": "(100)", "cells_in_the_ending": 1, "outer_planes_before_relaxing": "YN, YN at 2.4 Å", "on_the_relaxed_bare_face": "each element's outermost atom lies at a depth of 0.0 Å for Y and 0.0 Å for N", "note": "The lattice lengths are the unstrained crystal's, and the bare levels the strained film's.", "hse06_gap_eV": 1.06, "r2scan_rvv10_gap_without_spin_orbit_coupling_eV": 0.55, "spin_orbit_coupling_included": true, "bare_ionisation_energy_eV": 4.47, "bare_electron_affinity_eV": 3.4}, "fit": "5 cells of YN(100) on 4 of CaHI(001), with [031] along [100], in 64.4 Å² and 172 atoms; the film is strained by +3.8% and +3.8% in the plane and −1.5% along its normal", "values": {"valence_offset_eV": 2.33, "conduction_offset_eV": -0.52, "work_of_separation_J_per_m2": 0.3, "shortest_distance_across_A": 3.62, "interface_dipole_eV": 0.17, "alignment": "straddling (type I), with the lower conduction edge in YN and the higher valence edge in YN"}, "standard_errors": {}, "definitions": {"valence_offset_eV": "The film's valence edge less the substrate's.", "conduction_offset_eV": "The film's conduction edge less the substrate's.", "work_of_separation_J_per_m2": "The energy to part the interface into two relaxed slabs, with the film still strained.", "shortest_distance_across_A": "The shortest distance between an atom of the substrate and one of the film.", "interface_dipole_eV": "How far joining raises the film's levels against the substrate's, from where a common vacuum level puts them."}, "search": ["the learned potential PET-MAD, with D3's dispersion, relaxed 32 placings, and has a work of separation of 0.46 J/m² for this one", "CaHI ends, before relaxing and in one cell of its face, in I, Ca at 1.6 Å, H₂ at 2.8 Å", "YN ends, before relaxing and in one cell of its face, in YN, YN at 2.4 Å"], "other_endings": [], "bonding": "shortest distance across 3.62 Å (Y–I, the film's atom first); contacts within 1.17 times their covalent radii and 0.7 Å of both atoms' shortest: Y–I 6.2 per nm² at 3.62–3.63 Å", "structure": {"cell_A": [[8.023, 0.0, 0.0], [0.0, 8.023, 0.0], [0.0, 0.0, 61.44]], "symbols": "I Ca H H Ca I I Ca H H Ca I I Ca H H Ca I I Ca H H Ca I I Ca H H Ca I I Ca H H Ca I I Ca H H Ca I I Ca H H Ca I I Ca H H Ca I I Ca H H Ca I I Ca H H Ca I I Ca H H Ca I Y N Y N Y N Y N Y N Y N Y N Y N Y N Y N Y N Y N Y N Y N Y N Y N Y N Y N Y N Y N Y N Y N Y N Y N Y N Y N Y N Y N Y N Y N Y N Y N Y N Y N Y N Y N Y N Y N Y N Y N Y N Y N Y N Y N Y N Y N Y N Y N Y N Y N", "substrate_atoms": 72, "positions_from_the_learned_potential_A": [[2.01, 8.02, 6.72], [0.0, 2.0, 8.31], [0.0, 8.02, 9.52], [2.0, 2.01, 9.52], [2.01, 0.0, 10.73], [0.0, 2.01, 12.31], [2.01, 0.0, 15.49], [0.0, 2.01, 17.06], [0.0, 0.0, 18.28], [2.01, 2.01, 18.28], [2.01, 0.0, 19.49], [0.0, 2.01, 21.06], [2.01, 0.0, 24.25], [8.02, 2.0, 25.78], [8.02, 8.01, 27.03], [2.01, 2.01, 27.02], [2.0, 8.02, 28.19], [0.06, 1.95, 29.82], [2.01, 4.01, 6.72], [0.0, 6.02, 8.31], [0.0, 4.01, 9.52], [2.0, 6.02, 9.52], [2.01, 4.01, 10.73], [0.0, 6.02, 12.31], [2.01, 4.01, 15.49], [0.0, 6.02, 17.06], [0.0, 4.01, 18.28], [2.01, 6.02, 18.28], [2.01, 4.01, 19.49], [0.0, 6.02, 21.06], [2.01, 4.01, 24.25], [8.02, 6.01, 25.78], [8.02, 4.0, 27.02], [1.99, 6.02, 27.02], [2.0, 4.01, 28.19], [7.98, 5.96, 29.83], [6.02, 8.02, 6.72], [4.01, 2.0, 8.31], [4.01, 8.02, 9.52], [6.02, 2.01, 9.52], [6.02, 0.0, 10.73], [4.01, 2.01, 12.31], [6.02, 0.0, 15.49], [4.01, 2.01, 17.06], [4.01, 0.0, 18.28], [6.02, 2.01, 18.28], [6.02, 0.0, 19.49], [4.01, 2.01, 21.06], [6.02, 0.0, 24.25], [4.01, 2.01, 25.78], [4.01, 0.01, 27.03], [6.02, 2.0, 27.03], [6.01, 8.02, 28.2], [4.06, 2.06, 29.82], [6.02, 4.01, 6.72], [4.01, 6.02, 8.31], [4.01, 4.01, 9.52], [6.02, 6.02, 9.52], [6.02, 4.01, 10.73], [4.01, 6.02, 12.31], [6.02, 4.01, 15.49], [4.01, 6.02, 17.06], [4.01, 4.01, 18.28], [6.02, 6.02, 18.28], [6.02, 4.01, 19.49], [4.01, 6.02, 21.06], [6.02, 4.01, 24.25], [4.0, 6.02, 25.78], [4.01, 4.02, 27.02], [6.0, 6.02, 27.03], [6.01, 4.01, 28.19], [3.96, 6.06, 29.82], [0.41, 7.21, 54.72], [7.63, 4.81, 54.7], [1.22, 1.6, 52.4], [0.41, 7.22, 52.41], [0.41, 7.22, 49.98], [6.03, 8.02, 49.98], [7.64, 4.81, 47.58], [0.41, 7.22, 47.58], [0.41, 7.22, 45.17], [2.82, 6.42, 45.17], [1.22, 1.6, 42.76], [0.41, 7.22, 42.76], [0.41, 7.22, 40.36], [6.03, 8.02, 40.36], [1.22, 1.6, 37.95], [0.41, 7.22, 37.95], [0.42, 7.21, 35.53], [2.82, 6.41, 35.52], [1.22, 1.58, 33.18], [0.42, 7.27, 33.25], [2.02, 4.01, 54.72], [1.21, 1.6, 54.7], [2.83, 6.42, 52.4], [2.01, 4.01, 52.41], [2.02, 4.01, 49.98], [7.64, 4.81, 49.98], [1.22, 1.6, 47.58], [2.02, 4.01, 47.58], [2.02, 4.01, 45.17], [4.43, 3.21, 45.17], [2.82, 6.42, 42.76], [2.02, 4.01, 42.76], [2.02, 4.01, 40.36], [7.64, 4.81, 40.36], [2.82, 6.42, 37.95], [2.02, 4.01, 37.95], [2.02, 4.01, 35.52], [4.42, 3.21, 35.52], [2.82, 6.42, 33.18], [2.01, 4.02, 33.23], [5.23, 5.61, 54.72], [4.42, 3.2, 54.7], [6.04, 8.02, 52.4], [5.22, 5.61, 52.41], [5.23, 5.62, 49.98], [2.82, 6.42, 49.98], [4.43, 3.21, 47.58], [5.23, 5.62, 47.58], [5.23, 5.62, 45.17], [7.64, 4.81, 45.17], [6.03, 8.02, 42.76], [5.23, 5.62, 42.76], [5.23, 5.62, 40.36], [2.82, 6.42, 40.36], [6.03, 8.02, 37.95], [5.23, 5.62, 37.95], [5.23, 5.61, 35.53], [7.64, 4.82, 35.52], [6.03, 8.01, 33.2], [5.26, 5.61, 33.25], [6.83, 2.4, 54.72], [6.02, 8.02, 54.7], [7.64, 4.81, 52.4], [6.83, 2.4, 52.41], [6.83, 2.41, 49.98], [4.43, 3.21, 49.98], [6.03, 8.02, 47.58], [6.83, 2.41, 47.58], [6.83, 2.41, 45.17], [1.22, 1.6, 45.17], [7.64, 4.81, 42.76], [6.83, 2.41, 42.76], [6.83, 2.41, 40.36], [4.43, 3.21, 40.36], [7.64, 4.81, 37.95], [6.83, 2.41, 37.95], [6.84, 2.4, 35.53], [1.21, 1.61, 35.52], [7.63, 4.8, 33.18], [6.78, 2.43, 33.25], [3.62, 0.8, 54.72], [2.82, 6.41, 54.7], [4.43, 3.21, 52.4], [3.62, 0.8, 52.41], [3.62, 0.8, 49.98], [1.22, 1.6, 49.98], [2.82, 6.42, 47.58], [3.62, 0.8, 47.58], [3.62, 0.8, 45.17], [6.03, 8.02, 45.17], [4.43, 3.21, 42.76], [3.62, 0.8, 42.76], [3.62, 0.8, 40.36], [1.22, 1.6, 40.36], [4.43, 3.21, 37.95], [3.62, 0.8, 37.95], [3.62, 0.8, 35.53], [6.03, 8.02, 35.52], [4.44, 3.2, 33.18], [3.6, 0.77, 33.25]], "relaxed_positions_A": [[2.01, 8.02, 6.72], [0.0, 2.0, 8.31], [0.0, 8.02, 9.52], [2.0, 2.01, 9.52], [2.01, 0.0, 10.73], [0.0, 2.01, 12.31], [2.01, 0.0, 15.49], [0.0, 2.01, 17.06], [0.0, 0.0, 18.28], [2.01, 2.01, 18.28], [2.01, 0.0, 19.49], [0.0, 2.01, 21.06], [2.01, 0.0, 24.25], [8.03, 2.0, 25.81], [8.02, 8.01, 27.02], [2.02, 2.01, 27.02], [2.0, 8.02, 28.21], [0.04, 1.96, 29.81], [2.01, 4.01, 6.72], [0.0, 6.02, 8.31], [0.0, 4.01, 9.52], [2.0, 6.02, 9.52], [2.01, 4.01, 10.73], [0.0, 6.02, 12.31], [2.01, 4.01, 15.49], [0.0, 6.02, 17.06], [0.0, 4.01, 18.28], [2.01, 6.02, 18.28], [2.01, 4.01, 19.49], [0.0, 6.02, 21.06], [2.01, 4.01, 24.25], [8.02, 6.01, 25.81], [8.02, 4.0, 27.02], [1.99, 6.02, 27.02], [2.0, 4.01, 28.24], [7.98, 5.98, 29.81], [6.02, 8.02, 6.72], [4.01, 2.0, 8.31], [4.01, 8.02, 9.52], [6.02, 2.01, 9.52], [6.02, 0.0, 10.73], [4.01, 2.01, 12.31], [6.02, 0.0, 15.49], [4.01, 2.01, 17.06], [4.01, 0.0, 18.28], [6.02, 2.01, 18.28], [6.02, 0.0, 19.49], [4.01, 2.01, 21.06], [6.02, 0.0, 24.25], [4.01, 2.01, 25.81], [4.01, 0.01, 27.02], [6.03, 2.01, 27.02], [6.02, 8.02, 28.2], [4.06, 2.05, 29.8], [6.02, 4.01, 6.72], [4.01, 6.02, 8.31], [4.01, 4.01, 9.52], [6.02, 6.02, 9.52], [6.02, 4.01, 10.73], [4.01, 6.02, 12.31], [6.02, 4.01, 15.49], [4.01, 6.02, 17.06], [4.01, 4.01, 18.28], [6.02, 6.02, 18.28], [6.02, 4.01, 19.49], [4.01, 6.02, 21.06], [6.02, 4.01, 24.25], [4.0, 6.02, 25.81], [4.01, 4.03, 27.02], [6.0, 6.02, 27.02], [6.02, 4.01, 28.21], [3.97, 6.06, 29.8], [0.41, 7.21, 54.73], [7.63, 4.81, 54.7], [1.22, 1.6, 52.4], [0.41, 7.21, 52.42], [0.41, 7.22, 49.99], [6.03, 8.02, 49.99], [7.63, 4.81, 47.58], [0.41, 7.22, 47.58], [0.41, 7.22, 45.17], [2.82, 6.41, 45.17], [1.22, 1.6, 42.77], [0.41, 7.22, 42.77], [0.41, 7.22, 40.36], [6.03, 8.02, 40.36], [1.22, 1.6, 37.96], [0.41, 7.22, 37.96], [0.42, 7.21, 35.55], [2.82, 6.41, 35.53], [1.22, 1.58, 33.21], [0.42, 7.27, 33.26], [2.02, 4.0, 54.73], [1.21, 1.6, 54.7], [2.82, 6.41, 52.4], [2.01, 4.0, 52.42], [2.02, 4.01, 49.99], [7.63, 4.81, 49.99], [1.22, 1.6, 47.58], [2.02, 4.01, 47.58], [2.02, 4.01, 45.17], [4.42, 3.21, 45.17], [2.82, 6.41, 42.77], [2.02, 4.01, 42.77], [2.02, 4.01, 40.36], [7.63, 4.81, 40.36], [2.82, 6.41, 37.96], [2.02, 4.01, 37.96], [2.02, 4.01, 35.54], [4.42, 3.21, 35.53], [2.82, 6.42, 33.21], [2.01, 4.02, 33.24], [5.23, 5.61, 54.73], [4.42, 3.2, 54.7], [6.03, 8.02, 52.4], [5.22, 5.61, 52.42], [5.23, 5.61, 49.99], [2.82, 6.41, 49.99], [4.42, 3.21, 47.58], [5.23, 5.61, 47.58], [5.23, 5.61, 45.17], [7.63, 4.81, 45.17], [6.03, 8.02, 42.77], [5.23, 5.61, 42.77], [5.23, 5.61, 40.36], [2.82, 6.41, 40.36], [6.03, 8.02, 37.96], [5.23, 5.61, 37.96], [5.23, 5.61, 35.55], [7.64, 4.81, 35.53], [6.03, 8.01, 33.24], [5.25, 5.61, 33.26], [6.83, 2.4, 54.73], [6.02, 8.01, 54.7], [7.64, 4.81, 52.4], [6.83, 2.4, 52.42], [6.83, 2.4, 49.99], [4.42, 3.21, 49.99], [6.03, 8.02, 47.58], [6.83, 2.4, 47.58], [6.83, 2.4, 45.17], [1.22, 1.6, 45.17], [7.63, 4.81, 42.77], [6.83, 2.4, 42.77], [6.83, 2.4, 40.36], [4.42, 3.21, 40.36], [7.63, 4.81, 37.96], [6.83, 2.4, 37.96], [6.84, 2.4, 35.55], [1.21, 1.61, 35.53], [7.63, 4.8, 33.21], [6.79, 2.43, 33.26], [3.62, 0.79, 54.73], [2.81, 6.41, 54.7], [4.43, 3.21, 52.4], [3.62, 0.8, 52.42], [3.62, 0.8, 49.99], [1.22, 1.6, 49.99], [2.82, 6.41, 47.58], [3.62, 0.8, 47.58], [3.62, 0.8, 45.17], [6.03, 8.02, 45.17], [4.42, 3.21, 42.77], [3.62, 0.8, 42.77], [3.62, 0.8, 40.36], [1.22, 1.6, 40.36], [4.42, 3.21, 37.96], [3.62, 0.8, 37.96], [3.62, 0.8, 35.55], [6.03, 8.02, 35.53], [4.44, 3.2, 33.22], [3.6, 0.77, 33.26]], "largest_force_eV_per_A": 0.029}, "notes_on_the_results": {"warnings": ["In the slab of YN, the elements' potentials have shifted from the bulk's by amounts that differ by 0.30 eV, and their mean places its edges."]}, "run_times": ["structure search with the learned potential PET-MAD and D3 (172 atoms): 152 s on 16 vCPUs (AMD EPYC).", "r²SCAN+rVV10 potentials and edges of a bulk crystal in our DFT code, 2 runs (2 to 6 atoms): 4 s each on 16 vCPUs (AMD EPYC).", "HSE06 band edges of a bulk crystal in our DFT code, 2 runs (2 to 6 atoms): 5 to 10 s each on 16 vCPUs (AMD EPYC).", "r²SCAN+rVV10 relaxation of a slab in our DFT code, 3 runs (72 to 172 atoms): 49 to 1,012 s each on 16 vCPUs (Intel Xeon).", "r²SCAN+rVV10 single point of a slab in our DFT code, 3 runs (72 to 172 atoms): 156 to 1,097 s each on 16 vCPUs (Intel Xeon)."]}